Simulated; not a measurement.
{"reaction": "TaCp(CO)4 + PH3 → Ta(PH2)(CO)4 + CpH", "what": "Protolysis in the gas: the PH2 of PH3 takes the place of Cp on Ta, and that leaves with its H.", "abbreviations": {"CpH": "cyclopentadiene, C5H6", "Cp": "cyclopentadienyl, C5H5"}, "about": "One reaction of two uncharged molecules in the gas. The first is a precursor for atomic layer or chemical vapour deposition, a fragment of one or the product of its earlier exchanges, and the other a co-reactant, etchant, by-product or radical that it may meet. Such reactions run where doses overlap, and are only analogues of those on a surface. The reaction was listed by rule, so the same pair may react faster in another way, and its molecules may never have been made. Each is taken as a monomer, though some, such as BH3 and many of Al's, dimerise. Formulas show which atoms are joined, and no multiple bonds.", "method": {"program": "PySCF 2.15.1, in Gaussian basis sets with density fitting. Elements beyond Kr have scalar-relativistic core potentials, and lighter ones no relativity.", "search": "The learned potential OrbMol-v2 searched each molecule's shapes, conformers and spins. It sought the path from random guesses with the bonds half made, and by drawing the free molecules together, and followed each saddle down on both sides. Isomers of one complex are taken to interconvert freely.", "structures": "The lowest few forms of each molecule and the lowest path's saddles were relaxed in ωB97X-D3(BJ), in def2-TZVP with def2-SVP on C and H. So were that path's intermediates, and the reactants' complex and the deepest one where the potential binds them by over 34 kJ/mol, in one whole spin. That functional also gave the harmonic vibrations (by finite differences), the dipoles, the Mayer bond orders and the Hirshfeld charges, whose free atoms are spherical, spin-restricted Hartree–Fock ones.", "energies": "Single points on those structures in def2-TZVPD, with no counterpoise correction. ωB97M-V is the main method, and each molecule has the spin that is lowest in it. Open shells are unrestricted, and so is a singlet saddle, pair's complex or molecule with a partly filled d shell, where ωB97X-D3(BJ) finds that lower. Those states were tested for stability only in that functional, from which the others start. The d⁰ molecules of Cr, Ru and Os were tested too, unless a doubt says otherwise, but are taken as open shells only where all four functionals prefer that by 8 kJ/mol or more, since exact exchange favours it. Other singlet molecules are restricted and untested. r²SCAN has no exact exchange, and usually puts barriers too low. Spin–orbit coupling is left out, but for the levels of free O, OH and halogen atoms, which are from separate first-order PBE0 runs in our DFT code.", "thermal_terms": "Ideal gases at 1 bar, of rigid rotors with unscaled harmonic vibrations, each in one conformer. The entropy of modes under about 100 cm⁻¹ is damped by Grimme's formula. All the methods share these terms.", "rates": "Transition-state theory from the free reactants over each saddle, with Eckart's tunnelling. That is in series with their meeting, as hard spheres 5 Å across, and with the products' parting, by detailed balance with such a meeting (or for a single product, with its falling apart at kT/h). They're forward rates, in the limit of high pressure, with any complex in a steady state. An error of 10 kJ/mol changes one eightfold at 300 °C. The shared entropies' error can be tenfold too, and isn't in the spread."}, "known_errors": ["Against measurements on small molecules, ωB97M-V missed three of our five marks. Its reaction enthalpies are off by 7 kJ/mol on average (8%) in 27 cases with no transition metal, which passed, and by 20 (24%) in 14 with one, which missed. Its 16 rates of abstraction are off threefold on average, which passed. Its 12 other rates are off twentyfold, and their changes between like cases by 106%, which missed. The worst are its only two of transition metals: Ti(NMe2)4 with NH3 is ten million times too slow, for no known reason, and Fe(CO)4 with H2, which changes spin, 20,000 times too fast. Its 20 activation energies are off by 7 kJ/mol (42%), which missed. In that order CCSD(T), which lacks that Ti case, is off by 6%, 16%, elevenfold, eightfold and 21%. Four more cases have no calculated rate. Nearly all the rates are of silanes and germanes, and none is of Mo, W, Ru, Rh or Ir, nor of an exchange between centres, a silylation, an addition to an oxo or a transfer of O.", "In 47 random cases with a rate, most of them small, a separate search from other random starts gave one over ten times higher in 1 (2%), by 300,000 times, and over ten times lower in 2.", "DFT refines only the potential's lowest saddle for a stage, unless that fails. "], "molecules": {"TaCp(CO)4": {"spin": "singlet", "reacting_bonds": ["Ta–C 2.39 Å, order 0.40; summed over that group's 5 donor atoms, 1.89"], "charges_e": ["Ta +0.17"], "dipole_D": 4.14, "symmetry_number": 1}, "PH3": {"spin": "singlet", "reacting_bonds": ["H–P 1.42 Å, order 0.98"], "dipole_D": 0.72, "symmetry_number": 3}, "Ta(PH2)(CO)4": {"spin": "singlet", "reacting_bonds": ["Ta–P 2.43 Å, order 1.12"], "charges_e": ["Ta +0.20"], "dipole_D": 1.21, "symmetry_number": 1}, "CpH": {"spin": "singlet", "reacting_bonds": ["H–C 1.11 Å, order 0.92"], "dipole_D": 0.49, "symmetry_number": 2}}, "reaction_enthalpy_at_298_K_kJ_mol": {"ωB97M-V": 229.5, "PW6B95-D3(BJ)": 233.0, "PBE0-D3(BJ)": 224.9, "r²SCAN-D4": 222.5, "range": "10.5 kJ/mol, 5% of their mean size", "signs": "agree"}, "of_which_zero_point_kJ_mol": 1.8, "reaction_entropy_at_298_K_J_mol_K": 28.9, "ωB97M-V_reaction_free_energy_at_1_bar_kJ_mol": {"100 °C": 218.4, "200 °C": 215.0, "300 °C": 211.6, "400 °C": 208.2}, "paths": [{"whole_spin": "singlet", "tries": 176, "path": "The lowest found. A lower one may exist.", "stages": [{"saddle_between": "the reactants' complex and the products' complex, by descents in DFT", "imaginary_mode_cm-1": "1112i", "enthalpy_over_the_free_reactants_at_298_K_kJ_mol": {"ωB97M-V": 220.0, "PW6B95-D3(BJ)": 202.8, "PBE0-D3(BJ)": 177.1, "r²SCAN-D4": 171.4, "range": "48.6 kJ/mol, 25% of their mean size", "signs": "agree"}, "of_which_zero_point_kJ_mol": -3.9, "entropy_at_298_K_J_mol_K": -151.5, "parting": ["Ta–C 2.57 Å, order 0.31; summed over that group's 5 donor atoms, 0.89", "H–P 1.74 Å, order 0.43"], "forming": ["Ta–P 2.60 Å, order 0.74", "H–C 1.33 Å, order 0.49"], "charge_on_the_first_reactants_atoms_e": -0.02, "structure_Å": "Ta 0.00 0.00 0.00; C 0.94 0.20 2.39; H 1.46 -0.76 2.46; C 1.55 1.45 2.39; H 2.62 1.63 2.33; C 0.53 2.48 2.50; H 0.72 3.44 2.98; C -0.73 1.77 2.61; H -1.71 2.25 2.74; C -0.50 0.41 2.52; H -1.24 -0.37 2.70; C 1.33 -1.10 -1.12; O 2.07 -1.73 -1.74; C -0.43 0.24 -2.01; O -0.66 0.37 -3.13; C -0.12 -2.00 0.65; O -0.17 -3.10 0.97; C -1.92 -0.68 -0.32; O -3.00 -1.05 -0.47; P 0.54 2.51 -0.44; H 1.91 2.63 -0.76; H 0.47 2.94 1.25; H 0.01 3.07 -1.62"}], "lowest_complexes_found": [{"what": "the products' complex", "enthalpy_over_the_free_reactants_at_298_K_kJ_mol": {"ωB97M-V": 84.9, "PW6B95-D3(BJ)": 83.9, "PBE0-D3(BJ)": 80.9, "r²SCAN-D4": 89.6, "range": "8.7 kJ/mol, 10% of their mean size", "signs": "agree"}, "entropy_at_298_K_J_mol_K": -158.9, "parting": ["Ta–C 2.31 Å, order 0.55; summed over that group's 5 donor atoms, 2.17", "H–P 4.66 Å, order 0.00"], "forming": ["Ta–P 2.61 Å, order 0.91", "H–C 1.10 Å, order 0.95"], "other_bonds_between_the_two": ["C–P 2.84 Å, order 0.14"], "charge_on_the_first_reactants_atoms_e": 0.12}]}], "rates": {"°C": [100, 200, 300, 400], "log10_rate_constant_cm3_per_molecule_and_s": {"ωB97M-V": [-45.1, -38.5, -34.1, -30.9], "PW6B95-D3(BJ)": [-42.8, -36.6, -32.5, -29.6], "PBE0-D3(BJ)": [-39.6, -33.8, -30.2, -27.6], "r²SCAN-D4": [-39.2, -33.2, -29.6, -27.2], "range": [5.9, 5.3, 4.5, 3.7]}, "ωB97M-V_log10_chance_per_collision": [-35.7, -29.1, -24.7, -21.7], "ωB97M-V_limited_at_300_°C_by": "a saddle", "ωB97M-V_tunnelling_factor_at_the_highest_saddle": [1.0, 1.0, 1.0, 1.0]}, "run_times": ["search over shapes, conformers and spins, with the learned potential OrbMol-v2, 4 runs (4 to 19 atoms): 14 to 161 s each on 4 vCPUs (AMD EPYC, Intel Xeon).", "ωB97X-D3(BJ) relaxations and vibrations, and single points in four functionals, in PySCF, 2 runs (12 to 19 atoms): 4,039 to 5,601 s each on 16 vCPUs (AMD EPYC).", "ωB97X-D3(BJ) relaxations and vibrations, and single points in four functionals, in PySCF, 2 runs (4 to 11 atoms): 21 to 154 s each on 4 vCPUs (AMD EPYC).", "search for a reaction's path, with the learned potential OrbMol-v2, 2 runs (23 atoms): 1,415 to 1,492 s each on 16 vCPUs (AMD EPYC).", "ωB97X-D3(BJ) saddle search and vibrations, and single points in four functionals, in PySCF (23 atoms): 10,674 s on 16 vCPUs (AMD EPYC).", "ωB97X-D3(BJ) relaxation of a complex, its vibrations, and single points in four functionals, in PySCF (23 atoms): 7,860 s on 16 vCPUs (Intel Xeon)."]}